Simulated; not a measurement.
{"series": "Adsorption of NHx on chlorinated monoclinic HfO₂(-111), with 2.3 terminal Cl and 6.9 bridging Cl per nm²", "what_changes": "the number of H", "about": "These values are gathered from the members' own records, and the series may have further members that aren't given here. A pair of members is compared in the methods that have both. The methods disagree on it if two put it in opposite orders, each by more than any stated margin, and it's otherwise too close to tell if one is within that margin. Signs are counted likewise. A percentage is null where the mean size is within the margin. Agreement between methods doesn't show that they're right.", "quantities": [{"quantity": "adsorption energy, in eV", "methods_and_checks": ["Plane-wave PAW DFT, with one adsorbate in a periodic slab's cell. A learned potential proposed the poses, r²SCAN+rVV10 relaxed the best, and the other functionals took its lowest structure, which they relaxed again on metals and left as it was elsewhere, so another form may be lower in them. Each value is for the lowest structure found in which the adsorbate stays whole, counted from the clean slab and the free adsorbate, and is negative for binding. A member that reacted in every start, or in effect in its lowest structure, is missing. Reactions weren't searched for and no barrier was calculated, so a member with no remark on a lower product may be only metastable too. Members can also differ in their cell, as each one's coverage shows, and unlike surfaces in their slab's thickness and in how fully they're ended."], "members": [{"member": "N", "note": "0.8 per nm²; N bonded to the surface's Hf at 2.18 Å; the search also met a lower product of a reaction, at -1.70 eV in r²SCAN+rVV10; its class is unchecked against measurements", "r²SCAN+rVV10": -0.84, "rev-vdW-DF2": -1.21, "RPBE-D3": -1.01, "HSE06-D3": -0.83, "ωB97M-V": -0.69}, {"member": "NH2", "note": "0.8 per nm²; N bonded to the surface's Hf at 2.29 Å, hydrogen-bonded; its class is unchecked against measurements", "r²SCAN+rVV10": -0.83, "rev-vdW-DF2": -0.86, "RPBE-D3": -0.65, "HSE06-D3": -0.78, "ωB97M-V": -0.73}, {"member": "NH3", "note": "0.8 per nm²; N bonded to the surface's Hf at 2.47 Å; its class is unchecked against measurements", "r²SCAN+rVV10": -0.67, "rev-vdW-DF2": -0.58, "RPBE-D3": -0.5, "HSE06-D3": -0.67, "ωB97M-V": -0.68}], "agreement": {"margin": 0.05, "all methods": {"on_each_member's_sign": {"agree": 3, "disagree": 0}, "on_each_pair's_order": {"agree": 0, "disagree": 0, "too_close_to_tell": 3}}, "rev-vdW-DF2 against r²SCAN+rVV10": {"on_each_member's_sign": {"agree": 3, "disagree": 0}, "on_each_pair's_order": {"agree": 2, "disagree": 0, "too_close_to_tell": 1}, "mean_difference": -0.103, "mean_absolute_difference_as_percent_of_the_mean_size": 20.9, "mean_absolute_difference_in_changes_between_members_as_percent_of_their_mean_size": 270.6}, "RPBE-D3 against r²SCAN+rVV10": {"on_each_member's_sign": {"agree": 3, "disagree": 0}, "on_each_pair's_order": {"agree": 2, "disagree": 0, "too_close_to_tell": 1}, "mean_difference": 0.06, "mean_absolute_difference_as_percent_of_the_mean_size": 22.2, "mean_absolute_difference_in_changes_between_members_as_percent_of_their_mean_size": 205.9}, "HSE06-D3 against r²SCAN+rVV10": {"on_each_member's_sign": {"agree": 3, "disagree": 0}, "on_each_pair's_order": {"agree": 2, "disagree": 0, "too_close_to_tell": 1}, "mean_difference": 0.02, "mean_absolute_difference_as_percent_of_the_mean_size": 2.6, "mean_absolute_difference_in_changes_between_members_as_percent_of_their_mean_size": 29.4}, "ωB97M-V against r²SCAN+rVV10": {"on_each_member's_sign": {"agree": 3, "disagree": 0}, "on_each_pair's_order": {"agree": 0, "disagree": 0, "too_close_to_tell": 3}, "mean_difference": 0.08, "mean_absolute_difference_as_percent_of_the_mean_size": 11.1, "mean_absolute_difference_in_changes_between_members_as_percent_of_their_mean_size": 94.1}}}]}